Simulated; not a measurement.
{"formula": "CeBeH5", "space_group": "Imm2", "property": "plasma frequency and Fermi velocity", "method": {"name": "r²SCAN", "program": "The DFT code and BoltzTraP2 26.3.1", "known_error": "In our tests on 28 metals, its plasma frequencies missed the measured ones by 13% in the median and were mostly too high, most of all in the magnets Fe and FeSn, at 1.7 and 2.6 times the measured."}, "notes": ["BoltzTraP2 interpolated the bands from 571 irreducible k-points. The sums over the Fermi surface are at 300 K, without spin–orbit coupling. The plasma frequency is Drude's, unscreened. All electrons are taken to have one mean free path λ, which isn't calculated. Correlations that make electrons heavier are left out.", "These are the figures of the magnetic order that is given, and can change much with that order.", "Where Ce's 4f states lie at the Fermi level, their correlation can make the real velocity and plasma frequency far lower.", "The remaining notes are on the crystal's structure and ground state.", "r²SCAN leaves the 4f electron of trivalent Ce at the Fermi level, which can make an insulator a metal. A partly filled 4f shell has several states in r²SCAN, and a calculation can end in one that is up to 0.1 eV per atom above the lowest.", "r²SCAN can give a metal moments that are too large, or that the real one lacks, and can choose the wrong order."], "caution": "The crystal's structure or ground state is in some doubt; see the notes after the results.", "structure": {"cell": {"a": 4.664, "b": 6.418, "c": 3.823}, "sites": [["Ce", "2a", 0, 0, 0], ["Be", "2b", 0, 0.5, 0.0487], ["H", "2b", 0, 0.5, 0.4361], ["H", "8e", 0.2388, 0.3397, 0.9919]], "relaxed_in": "r²SCAN", "starting_structure": "a guess, made by putting other elements into another crystal's structure, and relaxing or resizing it with learned potentials"}, "values": {"plasma_frequency_eV": 1.2, "rms_fermi_velocity_1e5_m_per_s": 2.4, "resistivity_times_mean_free_path_1e-16_ohm_m2": 125, "lowest_plasma_frequency_eV": 1.08, "highest_plasma_frequency_eV": 1.3, "resistivity_times_mean_free_path_along_best_axis_1e-16_ohm_m2": 109, "resistivity_times_mean_free_path_along_worst_axis_1e-16_ohm_m2": 138, "spin_polarisation_of_current_percent": -8}, "ground_state": {"method": "r²SCAN", "program": "dft", "energy_above_hull_meV_per_atom": 3, "magnetic_order": "ferromagnetic", "kind_of_order_is_decided_in_this_method": false}, "notes_on_the_results": {"notes": ["The plasma frequency is 1.30 eV along b, 1.20 along a and 1.08 along c, with a root mean square of 1.20.", "The resistivity times λ is 109 × 10⁻¹⁶ Ω m² along a, 131 along c and 138 along b, with a harmonic mean of 125.", "The mean plasma frequency is 0.81 eV for the majority spin and 0.88 eV for the minority spin, which add in squares. In these sums the two spins have 0.07 and 0.00 states per eV and atom. With one relaxation time, the current's spin polarisation is 8%, in favour of the minority spin.", "The remaining notes are on the crystal's structure and ground state.", "The magnetic order is undecided, since the lowest states are too close to rank with confidence."]}, "run_times": {"this_property": ["r²SCAN single point with band energies, 3 runs (7 atoms, 2,048 k-points, spin-polarised): from 15 s (bands at 210 k-points) to 16 s (bands at 320 k-points) on 16 vCPUs (Intel Xeon), summing to 47 s.", "BoltzTraP2, band interpolation and Boltzmann transport, 2 runs (7 atoms, 6 bands): 10 s (210 irreducible k-points) and 11 s (571 irreducible k-points) on 4 vCPUs (AMD EPYC).", "Together these used 14 vCPU-minutes."]}}